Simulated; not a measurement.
{"formula": "CaMo6Te6", "space_group": "P-6", "property": "orbital make-up of the electronic states", "method": {"name": "r²SCAN+rVV10, with Löwdin's projections of the states", "program": "our DFT code", "known_error": "In our tests on 61 crystals, our DFT code and VASP agreed within 0.05 eV on a centre and 1 point on a share nine times in ten, but another choice of orbitals often changes a share by 10 to 60% of itself, and typically moves a centre by 0.1 eV, or by 0.3 for an early metal's d and 0.7 for a metal's p."}, "notes": ["Our DFT code projects the states on free atoms' orbitals, made orthogonal by Löwdin's method, and our own script averages over energy, so counts and shares are approximate.", "A shell's centre is the mean energy of the middle 80% of its filled states, over all its element's atoms, and its marks are the means around their 10% and 90% points. Its count includes its share of the bonds, so a formally empty shell has one too.", "Energies are from the Fermi level, and states are counted down to −17 eV. A shell may have gaps between its marks, so its centre is a mean and needn't be a level. Weight in a distant band can pull a mark far out, and the centre too.", "Densities of states are of both spins, and are converged to about 5%, except beside narrow peaks and in dips. Those at the Fermi level are averaged over about 0.1 eV, so beside a steep edge they take in its tail.", "The rest of the states lies in shells that aren't named, such as most elements' outer s, or in no orbital, as between the atoms. Most metals' empty p shells aren't projected on, so their neighbours' counts and shares take in part of that weight.", "The empty d shell of Ca is projected on for the shares, and not for the counts.", "The d shell of Ca is wide enough to take in part of the neighbours' states, so its weight at the Fermi level can be too high.", "These states are calculated without spin–orbit coupling, which would split Te 5p."], "caution": "The crystal's structure or ground state is in some doubt; see the notes after the results.", "structure": {"cell": {"a": 9.116, "c": 4.577}, "sites": [["Ca", "1a", 0, 0, 0], ["Mo", "3j", 0.1938, 0.4827, 0], ["Mo", "3k", 0.1482, 0.6234, 0.5], ["Te", "3j", 0.426, 0.3656, 0], ["Te", "3k", 0.0281, 0.273, 0.5]], "relaxed_in": "r²SCAN+rVV10", "starting_structure": "a guess, made by putting other elements into another crystal's structure, and relaxing or resizing it with learned potentials"}, "values": {"filled_shells": {"Mo 4d": {"electrons_per_atom": 5.2, "centre_eV": -3.09, "lower_mark_eV": -5.6, "upper_mark_eV": -1.4}, "Te 5s": {"electrons_per_atom": 1.8, "centre_eV": -12.03, "lower_mark_eV": -12.7, "upper_mark_eV": -8.1}, "Te 5p": {"electrons_per_atom": 4.4, "centre_eV": -3.57, "lower_mark_eV": -5.6, "upper_mark_eV": -1.5}}, "states_at_the_fermi_level_per_eV_per_atom": 0.15, "mean_states_per_eV_per_atom_in_ranges_from_the_fermi_level": {"−1.5 to 0 eV": 0.33, "−0.3 to 0 eV": 0.063, "0 to 0.3 eV": 0.35, "0 to 1.5 eV": 0.77}, "shares_at_the_fermi_level_percent": {"Mo 4d": 73, "Te 5p": 15, "Ca 3d": 6, "the rest": 5}, "states_at_the_fermi_level_per_eV_per_atom_of_its_element": {"Ca 3d": 0.11, "Mo 4d": 0.23, "Te 5s": 0.002, "Te 5p": 0.049}}, "ground_state": {"method": "r²SCAN+rVV10", "program": "our DFT code", "energy_above_hull_meV_per_atom": 1, "magnetic_order": "none"}, "notes_on_the_results": {"notes": ["Within 1.5 eV of the Fermi level the density of states, per eV and atom and averaged over about 0.1 eV, is highest (1.40) at +1.05 eV. It stays above half of that from +0.68 to +1.48 eV. Within 1.5 eV of the Fermi level it is lowest (0.050) at −0.25 eV.", "The remaining notes are on the crystal's structure and ground state.", "The ground state's bands, in r²SCAN+rVV10, touch or overlap only slightly, and that functional can close a real gap."]}, "run_times": {"this_property": ["Our DFT code, r²SCAN+rVV10 single point with density of states, 2 runs (13 atoms, 112 k-points, 1,134-point k-mesh for the density of states): 44 to 60 s each on 16 vCPUs (AMD EPYC).", "Of these, the runs added for the analysis of the shells (methods run: r²SCAN+rVV10) used 16 vCPU-minutes.", "Of these, the runs added for the analysis of the Fermi level (methods run: r²SCAN+rVV10) used 12 vCPU-minutes.", "A calculation may also rest on runs that weren't added for it."]}}